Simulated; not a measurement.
{"formula": "La3PtSi3", "space_group": "C2/m", "property": "orbital make-up of the electronic states", "method": {"name": "r²SCAN, with Löwdin's projections of the states", "program": "our DFT code", "known_error": "In our tests on 61 crystals, our DFT code and VASP agreed within 0.05 eV on a centre and 1 point on a share nine times in ten, but another choice of orbitals often changes a share by 10 to 60% of itself, and typically moves a centre by 0.1 eV, or by 0.3 for an early metal's d and 0.7 for a metal's p."}, "notes": ["Our DFT code projects the states on free atoms' orbitals, made orthogonal by Löwdin's method, and our own script averages over energy, so counts and shares are approximate.", "A shell's centre is the mean energy of the middle 80% of its filled states, over all its element's atoms, and its marks are the means around their 10% and 90% points. Its count includes its share of the bonds, so a formally empty shell has one too.", "Energies are from the Fermi level, and states are counted down to −12 eV, or −17 for La 5d and Si 3p. A shell may have gaps between its marks, so its centre is a mean and needn't be a level. Weight in a distant band can pull a mark far out, and the centre too.", "Densities of states are of both spins, and are converged to about 5%, except beside narrow peaks and in dips. Those at the Fermi level are averaged over about 0.1 eV, so beside a steep edge they take in its tail.", "The rest of the states lies in shells that aren't named, such as most elements' outer s, or in no orbital, as between the atoms. Most metals' empty p shells aren't projected on, so their neighbours' counts and shares take in part of that weight.", "The d shell of La is wide enough to take in part of the neighbours' states, so its weight in the filled states and at the Fermi level can be too high.", "The f shell of La is empty in the free atom, so its count is mixed in from other states, and its weight in the filled states and at the Fermi level depends much on the projection.", "These states are calculated without spin–orbit coupling, which would split Pt 5d.", "The remaining notes are on the crystal's structure and ground state.", "r²SCAN can give a metal moments that are too large, or that the real one lacks, and can choose the wrong order."], "caution": "The crystal's structure or ground state is in some doubt; see the notes after the results.", "values": {"filled_shells": {"La 5d": {"electrons_per_atom": 2.2, "centre_eV": -2.22, "lower_mark_eV": -6.8, "upper_mark_eV": -0.3}, "La 4f": {"electrons_per_atom": 0.2, "centre_eV": -1.8, "lower_mark_eV": -5.0, "upper_mark_eV": -0.2}, "Pt 5d": {"electrons_per_atom": 8.9, "centre_eV": -3.69, "lower_mark_eV": -4.9, "upper_mark_eV": -2.1}, "Si 3p": {"electrons_per_atom": 2.9, "centre_eV": -2.64, "lower_mark_eV": -5.9, "upper_mark_eV": -0.8}}, "states_at_the_fermi_level_per_eV_per_atom": 0.4, "mean_states_per_eV_per_atom_in_ranges_from_the_fermi_level": {"−1.5 to 0 eV": 0.6, "−0.3 to 0 eV": 0.63, "0 to 0.3 eV": 0.5, "0 to 1.5 eV": 0.64}, "shares_at_the_fermi_level_percent": {"La 5d": 56, "Si 3p": 21, "Pt 5d": 6, "La 4f": 6, "the rest": 11}, "states_at_the_fermi_level_per_eV_per_atom_of_its_element": {"La 5d": 0.52, "La 4f": 0.053, "Pt 5d": 0.17, "Si 3p": 0.19}}, "structure": {"cell": {"a": 11.29, "b": 4.388, "c": 15.054, "beta": 113.86}, "sites": [["La", "4i", 0.0909, 0, 0.3974], ["La", "4i", 0.1012, 0, 0.924], ["La", "4i", 0.2722, 0, 0.2187], ["Pt", "4i", 0.207, 0, 0.6308], ["Si", "4i", 0.3907, 0, 0.4408], ["Si", "4i", 0.3977, 0, 0.9272], ["Si", "4i", 0.4297, 0, 0.7739]], "relaxed_in": "r²SCAN", "starting_structure": "a guess, made by putting other elements into a known structure and scaling its cell"}, "ground_state": {"method": "r²SCAN", "program": "our DFT code", "energy_above_hull_meV_per_atom": 21, "magnetic_order": "antiferromagnetic", "kind_of_order_is_decided_in_this_method": false}, "notes_on_the_results": {"notes": ["Within 1.5 eV of the Fermi level the density of states, per eV and atom and averaged over about 0.1 eV, is highest (0.88) at the upper end of that range. Within 1.5 eV of the Fermi level it is lowest (0.40) at +0.05 eV.", "The remaining notes are on the crystal's structure and ground state.", "The crystal's relaxation moved far from the starting structure.", "The magnetic order is undecided, since the lowest states are too close to rank with confidence."]}, "run_times": {"this_property": ["Our DFT code, r²SCAN single point with density of states (28 atoms, 96 k-points, 525-point k-mesh for the density of states, spin-polarised): 5.3 min on 16 vCPUs (Intel Xeon)."]}}